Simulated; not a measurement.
{"material": "I4₁md TaAs(001) on I-43d Sc₄C₃(100)", "family": "metals on semiconductors and insulators", "design": {"substrate": "Sc4C3", "film": "TaAs", "fit": 1}, "method": "One abrupt interface between two stoichiometric slabs in vacuum, at 0 K, with the film strained to the substrate. Indices are on the axes of each space group's standard setting. Each crystal was relaxed beforehand in r²SCAN+rVV10 in VASP. The learned potential PET-MAD ranked its faces and endings, and with D3 chose the arrangement, and but for magnetic metals and some other magnets set the film's thinning and inner displacements and each slab's far face, which DFT holds as they are. r²SCAN+rVV10 in our DFT code (PAW, 480 eV, dipole correction) relaxed up to 6 Å on each side of the interface, and the same atoms of each slab alone, for up to three pairs of endings. The values are those of the pair with the highest work of separation less the cost of its two cuts, which is the potential's less what the bare slabs gain in DFT. That pair's bare substrate is then looked up in a table, made once beforehand, of the slabs that this library's calculations relaxed for the same cut of that face. The lowest in the same cell and on the same k-mesh is taken, unless one on another mesh, or in a smaller cell that tiles this one, is clearly lower. Any with more paired anions is passed over. The table's slab is run as it stands, in this cell and on this k-mesh, and here it's 0.25 J/m² lower than the search's own. So the work of separation, the substrate's bare levels and the dipole are that slab's. The bare film is the search's own, and may not be its lowest. The field that carries the joined cell's band edges to the interface is still fitted with the search's own slab. Band edges are those of the unstrained bulk crystals in HSE06, plus any spin–orbit shift, lined up by the atoms' potentials in each slab's middle, and followed to the interface along any field there.", "check_against_measurements": {"summary": "The barriers were compared with published measurements on 249 pairs, whatever face was measured and with a pair's two barriers related by its measured gap, and were 0.45 eV off for electrons and 0.53 for holes (root mean square), with the largest misses on wide gaps. Their differences between two substrates under one metal beat predicting none, though for electrons only narrowly without the gaps of over 5 eV, but those between two metals on one substrate didn't: they were 0.44 eV off against 0.38, though 70% of those measured at 0.2 eV or more had the right sign. The works were compared with those of 62 pairs, mostly from liquid drops on ceramics or glass and then raised by 28% (the median by which the solid metals' calculated surface energies exceed their liquids' measured surface tensions), and were 0.76 J/m² too high on average, most of all on nitrides, SiC and diamond, and their differences were worse than predicting none (1.04 against 0.54 J/m²). The dipole is unchecked. Where two metals' barriers were calculated to differ by 0.65 eV or more, the measured difference was typically a third of that, so a ranking of metals is the calculation's, and may not hold in real contacts. The 25 electron barriers that were calculated at 0.6 eV or less, with 1.5 eV or more for holes, were 0.5 eV too low on average. About a fifth of the library was added after this comparison: most of its magnets, ordered alloys and semimetals, every crystal of over 24 atoms, and those with Pr, Nd or a noble gas. Eleven electron barriers with those metals, seven of them Cr's, were then 0.77 eV off, or 0.43 without Cr on BN, which was 2.2 eV too low. Three more were stopped unfinished.", "properties": {"electron barrier": {"bar": "missed, with an error in a change of substrate of 0.63 eV, against a bar of 0.40 and 1.31 for predicting no change", "least_change_taken_as_resolved": "0.65 eV"}, "hole barrier": {"bar": "missed, with an error in a change of substrate of 0.80 eV, against a bar of 0.40 and 1.71 for predicting no change", "least_change_taken_as_resolved": "0.8 eV"}}, "failed": {"a barrier's change between two metals on one substrate": "an error of 0.44 eV, against a bar of 0.40 and 0.38 for predicting no change", "work of separation": "an error in a change of 1.04 J/m², against a bar of 0.45 and 0.54 for predicting no change"}}, "known_limit": "Against measurements of liquid metals on crystals with a gap, this method's works of separation did worse than predicting no change. They are those of ideal, clean faces, and can be many times the measured ones, above all on diamond, SiC and nitrides.", "warnings": ["Nothing tests how far the two crystals would react in time, or whether this interface could be grown. Other faces, endings or oxygen contents can give very different values."], "caution": "Some of these results are doubtful; see the notes after them.", "substrate": {"formula": "Sc4C3", "space_group": "I-43d", "lattice_lengths_A": [7.194, 7.194, 7.194], "face": "(100)", "cells_in_the_ending": 1, "outer_planes_before_relaxing": "C, Sc₂ at 0.4 Å, C at 0.9 Å, Sc₂ at 1.4 Å (the cut goes through a plane of C₂, and leaves it partly filled, with C)", "on_the_relaxed_bare_face": "each element's outermost atom lies at a depth of 0.0 Å for Sc and 0.9 Å for C", "hse06_gap_eV": 0.97, "r2scan_rvv10_gap_without_spin_orbit_coupling_eV": 0.53, "spin_orbit_coupling_included": false, "bare_ionisation_energy_eV": 3.13, "bare_electron_affinity_eV": 2.16}, "film": {"formula": "TaAs", "space_group": "I4_1md", "lattice_lengths_A": [3.437, 3.437, 11.67], "face": "(001)", "cells_in_the_ending": 1, "outer_planes_before_relaxing": "Ta, As at 1.0 Å, Ta at 2.9 Å", "on_the_relaxed_bare_face": "each element's outermost atom lies at a depth of 0.0 Å for As and 0.9 Å for Ta", "note": "The lattice lengths are the unstrained crystal's, and the bare levels the strained film's.", "bare_work_function_eV": null}, "fit": "4 cells of TaAs(001) on 1 of Sc₄C₃(100), with [010] along [001], in 51.8 Å² and 123 atoms; the film is strained by +4.6% and +4.6% in the plane and −3.3% along its normal", "values": {"electron_barrier_eV": null, "hole_barrier_eV": null, "work_of_separation_J_per_m2": null, "shortest_distance_across_A": null, "interface_dipole_eV": null}, "standard_errors": {}, "definitions": {"electron_barrier_eV": "The substrate's conduction edge less the Fermi level.", "hole_barrier_eV": "The Fermi level less the substrate's valence edge.", "work_of_separation_J_per_m2": "The energy to part the interface into two relaxed slabs, with the film still strained.", "shortest_distance_across_A": "The shortest distance between an atom of the substrate and one of the film.", "interface_dipole_eV": "How far joining raises the film's levels against the substrate's, from where a common vacuum level puts them."}, "search": ["Sc₄C₃ ends, before relaxing and in one cell of its face, in C, Sc₂ at 0.4 Å, C at 0.9 Å, Sc₂ at 1.4 Å (the cut goes through a plane of C₂, and leaves it partly filled, with C)", "TaAs ends, before relaxing and in one cell of its face, in Ta, As at 1.0 Å, Ta at 2.9 Å"], "other_endings": [], "bonding": null, "structure": {"cell_A": [[7.194, 0.0, 0.0], [0.0, 7.194, 0.0], [0.0, 0.0, 48.0]], "symbols": "C Sc Sc C Sc Sc C C Sc Sc C Sc Sc C C Sc Sc C Sc Sc C C Sc Sc C Sc Sc C C Sc Sc C Sc Sc C C Sc Sc C Sc Sc C C Sc Sc C Sc Sc C C Sc Sc C Sc Sc C C Sc Sc C Sc Sc C C Sc Sc C Sc Sc C C Sc Sc C Sc Sc C C Sc Sc C Sc Sc C C Sc Sc C Sc Sc C As Ta As Ta As Ta As Ta As Ta As Ta As Ta As Ta As Ta As Ta As Ta As Ta As Ta As Ta As Ta As Ta", "substrate_atoms": 91, "positions_from_the_learned_potential_A": [[6.37, 4.83, 7.82], [4.6, 5.8, 7.28], [6.26, 2.55, 7.75], [5.19, 0.57, 8.16], [3.02, 0.51, 8.78], [0.07, 6.89, 8.43], [2.95, 5.46, 8.95], [0.98, 1.9, 8.78], [3.4, 3.33, 9.38], [0.57, 4.15, 9.41], [5.49, 3.53, 10.16], [5.12, 5.69, 10.29], [5.67, 1.4, 10.46], [3.5, 1.03, 10.83], [0.06, 6.43, 10.66], [1.33, 1.52, 11.07], [2.22, 5.86, 11.14], [1.81, 3.69, 11.54], [6.8, 3.94, 12.19], [3.95, 3.26, 12.21], [6.37, 1.78, 12.61], [4.54, 5.43, 12.53], [6.83, 6.83, 12.91], [3.96, 0.36, 12.91], [1.8, 0.0, 13.45], [1.44, 2.16, 13.99], [2.16, 5.03, 13.99], [0.0, 4.5, 14.35], [3.6, 2.7, 14.35], [5.03, 5.03, 14.71], [5.76, 2.16, 14.71], [5.4, 0.0, 15.25], [3.24, 0.36, 15.79], [0.36, 6.83, 15.79], [2.7, 5.4, 16.15], [0.9, 1.8, 16.15], [3.24, 3.24, 16.51], [0.36, 3.96, 16.51], [5.4, 3.6, 17.05], [5.03, 5.76, 17.59], [5.76, 1.44, 17.59], [3.6, 0.9, 17.95], [0.0, 6.29, 17.95], [1.44, 1.44, 18.31], [2.16, 5.76, 18.31], [1.8, 3.6, 18.85], [6.83, 3.96, 19.39], [3.96, 3.24, 19.39], [6.29, 1.8, 19.75], [4.5, 5.4, 19.75], [6.83, 6.83, 20.11], [3.96, 0.36, 20.11], [1.8, 0.0, 20.65], [1.44, 2.16, 21.18], [2.16, 5.03, 21.18], [0.0, 4.5, 21.54], [3.6, 2.7, 21.54], [5.03, 5.03, 21.91], [5.76, 2.16, 21.91], [5.4, 0.0, 22.44], [3.24, 0.36, 22.98], [0.36, 6.83, 22.98], [2.7, 5.4, 23.34], [0.9, 1.8, 23.34], [3.24, 3.24, 23.7], [0.36, 3.96, 23.7], [5.4, 3.6, 24.24], [5.03, 5.76, 24.78], [5.76, 1.44, 24.78], [3.61, 0.82, 25.15], [0.02, 6.27, 25.1], [1.52, 1.44, 25.46], [2.15, 5.72, 25.5], [1.79, 3.6, 26.27], [6.75, 4.0, 26.6], [3.96, 3.18, 26.75], [6.17, 1.83, 27.02], [4.68, 5.32, 26.94], [6.8, 6.88, 27.11], [3.97, 0.2, 27.32], [1.74, 7.12, 27.87], [1.05, 2.21, 28.19], [2.2, 4.95, 28.45], [0.12, 4.26, 29.05], [3.63, 3.2, 29.19], [5.09, 4.98, 29.1], [5.64, 2.05, 29.35], [4.83, 7.18, 29.54], [2.74, 0.98, 29.87], [0.06, 6.6, 29.77], [0.58, 1.51, 30.22], [4.26, 2.0, 40.72], [2.46, 3.81, 39.83], [4.26, 0.2, 37.87], [2.46, 2.0, 36.95], [2.48, 0.16, 35.05], [0.64, 2.07, 34.27], [2.52, 1.84, 32.4], [0.71, 3.5, 31.04], [4.26, 5.6, 40.72], [2.46, 0.21, 39.83], [4.26, 3.8, 37.87], [2.46, 5.6, 36.95], [2.48, 3.84, 35.02], [0.68, 5.53, 34.13], [2.32, 5.74, 31.95], [0.32, 0.47, 32.1], [0.66, 2.0, 40.72], [6.05, 3.81, 39.83], [0.66, 0.2, 37.87], [6.06, 2.0, 36.95], [6.08, 0.17, 35.02], [4.26, 2.03, 34.24], [5.8, 2.34, 32.21], [3.78, 3.68, 31.3], [0.66, 5.6, 40.72], [6.05, 0.21, 39.83], [0.66, 3.8, 37.87], [6.06, 5.6, 36.95], [6.02, 3.84, 35.06], [4.23, 5.58, 34.05], [6.13, 5.3, 32.11], [4.64, 0.11, 31.63]], "relaxed_positions_A": [[6.37, 4.83, 7.82], [4.6, 5.8, 7.28], [6.26, 2.55, 7.75], [5.19, 0.57, 8.16], [3.02, 0.51, 8.78], [0.07, 6.89, 8.43], [2.95, 5.46, 8.95], [0.98, 1.9, 8.78], [3.4, 3.33, 9.38], [0.57, 4.15, 9.41], [5.49, 3.53, 10.16], [5.12, 5.69, 10.29], [5.67, 1.4, 10.46], [3.5, 1.03, 10.83], [0.06, 6.43, 10.66], [1.33, 1.52, 11.07], [2.22, 5.86, 11.14], [1.81, 3.69, 11.54], [6.8, 3.94, 12.19], [3.95, 3.26, 12.21], [6.37, 1.78, 12.61], [4.54, 5.43, 12.53], [6.83, 6.83, 12.91], [3.96, 0.36, 12.91], [1.8, 0.0, 13.45], [1.44, 2.16, 13.99], [2.16, 5.03, 13.99], [0.0, 4.5, 14.35], [3.6, 2.7, 14.35], [5.03, 5.03, 14.71], [5.76, 2.16, 14.71], [5.4, 0.0, 15.25], [3.24, 0.36, 15.79], [0.36, 6.83, 15.79], [2.7, 5.4, 16.15], [0.9, 1.8, 16.15], [3.24, 3.24, 16.51], [0.36, 3.96, 16.51], [5.4, 3.6, 17.05], [5.03, 5.76, 17.59], [5.76, 1.44, 17.59], [3.6, 0.9, 17.95], [0.0, 6.29, 17.95], [1.44, 1.44, 18.31], [2.16, 5.76, 18.31], [1.8, 3.6, 18.85], [6.83, 3.96, 19.39], [3.96, 3.24, 19.39], [6.29, 1.8, 19.75], [4.5, 5.4, 19.75], [6.83, 6.83, 20.11], [3.96, 0.36, 20.11], [1.8, 0.0, 20.65], [1.44, 2.16, 21.18], [2.16, 5.03, 21.18], [0.0, 4.5, 21.54], [3.6, 2.7, 21.54], [5.03, 5.03, 21.91], [5.76, 2.16, 21.91], [5.4, 0.0, 22.44], [3.24, 0.36, 22.98], [0.36, 6.83, 22.98], [2.7, 5.4, 23.34], [0.9, 1.8, 23.34], [3.24, 3.24, 23.7], [0.36, 3.96, 23.7], [5.4, 3.6, 24.24], [5.03, 5.76, 24.78], [5.76, 1.44, 24.78], [3.61, 0.84, 25.14], [0.01, 6.27, 25.11], [1.5, 1.42, 25.48], [2.15, 5.71, 25.54], [1.79, 3.58, 26.16], [6.76, 4.0, 26.61], [3.95, 3.19, 26.78], [6.22, 1.83, 26.96], [4.62, 5.34, 26.92], [6.81, 6.9, 27.15], [3.97, 0.21, 27.31], [1.76, 7.19, 27.84], [1.09, 2.29, 28.19], [2.25, 5.01, 28.58], [0.13, 4.3, 28.98], [3.66, 3.22, 29.12], [5.13, 4.98, 29.09], [5.65, 2.1, 29.32], [4.94, 7.2, 29.47], [2.76, 1.12, 29.87], [0.1, 6.66, 29.78], [0.57, 1.57, 30.24], [4.26, 1.99, 40.79], [2.46, 3.79, 39.9], [4.27, 0.19, 37.94], [2.47, 1.99, 37.03], [2.47, 0.14, 35.11], [0.67, 2.1, 34.32], [2.53, 1.95, 32.42], [0.56, 3.55, 31.04], [4.26, 5.59, 40.79], [2.46, 0.2, 39.9], [4.27, 3.79, 37.94], [2.47, 5.58, 37.03], [2.51, 3.82, 35.12], [0.72, 5.47, 34.16], [2.28, 5.66, 31.9], [0.38, 0.47, 32.15], [0.67, 1.99, 40.79], [6.06, 3.79, 39.9], [0.67, 0.19, 37.94], [6.07, 1.99, 37.03], [6.1, 0.16, 35.08], [4.26, 2.0, 34.31], [5.78, 2.2, 32.3], [3.98, 3.74, 31.32], [0.67, 5.59, 40.79], [6.06, 0.2, 39.9], [0.67, 3.79, 37.94], [6.07, 5.58, 37.03], [6.04, 3.82, 35.14], [4.23, 5.56, 34.17], [6.11, 5.33, 32.2], [4.54, -0.02, 31.52]], "largest_force_eV_per_A": 0.062}, "notes_on_the_results": {"warnings": ["Alone, the slab of Sc₄C₃ has states deep in its gap, as a face that isn't fully reconstructed does. Its bare levels, the dipole and the work may therefore be far from a real surface's, and so may the line-up where the crystals hardly bond.", "TaAs has few states at its Fermi level, which its faces, strain or doping can therefore move, and it's calculated without spin–orbit coupling.", "Alone, the slab of Sc₄C₃ has rearranged, moving an atom of C by 2.2 Å. Its bare levels are that slab's, and the work is measured against it.", "Alone, the slab of TaAs has rearranged, moving an atom of Ta by 2.1 Å. Its bare levels are that slab's, and the work is measured against it.", "The method joins the film to the table's slab again only where under 0.5 J/m² of work is left, so this joined cell is the search's own, and may not be the lowest. A lower one would have a higher work, and could have another line-up and dipole.", "The comparison with measurements had each search's own bare slabs and joined cell, so it doesn't test a work that is found this way."], "why_null": "Values of bare_work_function_eV, work_of_separation_J_per_m2, interface_dipole_eV, electron_barrier_eV, hole_barrier_eV, shortest_distance_across_A and bonding that aren't known to be sound are left out."}, "run_times": ["structure search with the learned potential PET-MAD and D3 (123 atoms): 286 s on 16 vCPUs (AMD EPYC).", "r²SCAN+rVV10 potentials and edges of a bulk crystal in our DFT code (14 atoms): 11 s on 16 vCPUs (Intel Xeon).", "HSE06 band edges of a bulk crystal in our DFT code (14 atoms): 14 s on 16 vCPUs (AMD EPYC).", "r²SCAN+rVV10 relaxation of a slab in our DFT code, 3 runs (32 to 123 atoms): 107 to 410 s each on 16 vCPUs (AMD EPYC).", "r²SCAN+rVV10 single point of a slab in our DFT code, 2 runs (91 to 123 atoms): 211 to 357 s each on 60 vCPUs (AMD EPYC, Intel Xeon).", "r²SCAN+rVV10 single point of a slab in our DFT code (32 atoms): 64 s on 16 vCPUs (AMD EPYC).", "r²SCAN+rVV10 single point of the table's slab in our DFT code (91 atoms): 118 s on 60 vCPUs (Intel Xeon).", "HSE06 band edges of Sc₄C₃, at listed points and over the zone, in our DFT code (14 atoms): 19 s on 16 vCPUs (Intel Xeon)."]}